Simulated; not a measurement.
{"formula": "Ni2VGa", "space_group": "I4/mmm", "property": "plasma frequency and Fermi velocity", "method": {"name": "r²SCAN", "program": "The DFT code and BoltzTraP2 26.3.1", "known_error": "In our tests on 28 metals, its plasma frequencies missed the measured ones by 13% in the median and were mostly too high, most of all in the magnets Fe and FeSn, at 1.7 and 2.6 times the measured."}, "notes": ["BoltzTraP2 interpolated the bands from 196 irreducible k-points. The sums over the Fermi surface are at 300 K, without spin–orbit coupling. The plasma frequency is Drude's, unscreened. All electrons are taken to have one mean free path λ, which isn't calculated. Correlations that make electrons heavier are left out.", "These are the figures of the magnetic order that is given, and can change much with that order.", "The remaining notes are on the crystal's structure and ground state.", "r²SCAN can give a metal moments that are too large, or that the real one lacks, and can choose the wrong order."], "caution": "The crystal's structure or ground state is in some doubt; see the notes after the results.", "values": {"plasma_frequency_eV": 3.05, "rms_fermi_velocity_1e5_m_per_s": 2.85, "resistivity_times_mean_free_path_1e-16_ohm_m2": 15.6, "lowest_plasma_frequency_eV": 2.42, "highest_plasma_frequency_eV": 3.31, "resistivity_times_mean_free_path_along_best_axis_1e-16_ohm_m2": 13.6, "resistivity_times_mean_free_path_along_worst_axis_1e-16_ohm_m2": 21.9}, "structure": {"cell": {"a": 3.912, "c": 6.235}, "sites": [["Ni", "4d", 0, 0.5, 0.25], ["V", "2a", 0, 0, 0], ["Ga", "2b", 0, 0, 0.5]], "relaxed_in": "r²SCAN", "starting_structure": "a guess, made by putting other elements into another crystal's structure, and relaxing or resizing it with learned potentials"}, "ground_state": {"method": "r²SCAN", "program": "dft", "energy_above_hull_meV_per_atom": 10, "magnetic_order": "antiferromagnetic", "kind_of_order_is_decided_in_this_method": false}, "notes_on_the_results": {"notes": ["The plasma frequency is 3.31 eV in the ab plane and 2.42 along c, with a root mean square of 3.05. On their own k-mesh, these sums have 0.52 states per eV and atom at the Fermi level.", "The resistivity times λ is 13.6 × 10⁻¹⁶ Ω m² in the ab plane and 21.9 along c, with a harmonic mean of 15.6.", "The remaining notes are on the crystal's structure and ground state.", "The magnetic order is undecided, since the lowest states are too close to rank with confidence."]}, "run_times": {"this_property": ["r²SCAN single point with band energies, 3 runs (8 atoms, 2,400 k-points, spin-polarised): from 18 s (bands at 84 k-points) to 28 s (bands at 320 k-points) on 16 vCPUs, summing to 69 s.", "BoltzTraP2, band interpolation and Boltzmann transport, 2 runs (8 atoms, 16 bands): 6 s (84 irreducible k-points) and 8 s (196 irreducible k-points) on 4 vCPUs (Intel Xeon).", "Together these used 19 vCPU-minutes."]}}